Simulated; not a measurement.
{"formula": "Nb5Cu4Ge4", "space_group": "I4/m", "property": "Bader charges", "method": {"name": "r²SCAN, with Bader's analysis of the density", "program": "our DFT code", "known_error": "In our tests on over 100 crystals, our DFT code's and VASP's mean charges of an element differed by 0.01 e in the median, and by about 0.3 e at most, in perchlorates, where our DFT code's match a calculation with all the electrons."}, "notes": ["Sites are numbered by element in the order of the structure's list, and are given only where an element's atoms differ by 0.05 e or more.", "A Bader charge is not an oxidation state: in a salt it's usually smaller, and in an alloy it also counts how the atoms share the space.", "Our own script averages the atoms' charges, and gives any maximum of the density on a bond between two like atoms of a non-metal or metalloid to those atoms.", "Electrons between the atoms, as in an electride, count as an atom's unless the density has a maximum there."], "values": {"mean_charges_e": {"Nb": 0.88, "Cu": -0.14, "Ge": -0.97}, "charges_of_unlike_sites_e": {"Nb1": 0.65, "Nb2": 0.94}, "mean_basin_volumes_Å3": {"Nb": 15.6, "Cu": 12.2, "Ge": 17.1}}, "structure": {"cell": {"a": 10.318, "c": 3.662}, "sites": [["Nb", "2a", 0, 0, 0], ["Nb", "8h", 0.3047, 0.372, 0], ["Cu", "8h", 0.1009, 0.5792, 0], ["Ge", "8h", 0.0605, 0.2527, 0]], "relaxed_in": "r²SCAN", "starting_structure": "a guess, made by putting other elements into another crystal's structure, and relaxing or resizing it with learned potentials"}, "ground_state": {"method": "r²SCAN", "program": "our DFT code", "energy_above_hull_meV_per_atom": 0, "magnetic_order": "none"}, "run_times": {"this_property": ["Our DFT code, r²SCAN single point with Bader charges (13 atoms, 648 k-points): 19 s on 16 vCPUs (AMD EPYC)."]}}